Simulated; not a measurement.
{"material": "Fm-3m NbN(100) on P-3m1 GeSb₄Te₇(0001)", "family": "metals on semiconductors and insulators", "design": {"substrate": "GeSb4Te7", "film": "NbN", "fit": 1}, "method": "Our DFT code. r²SCAN+rVV10 with PAW at 480 eV and a dipole correction, on two stoichiometric slabs that meet at one interface, in vacuum. A metal's slab is about 12 Å thick, and another's about 18 to 22 Å, or less in the densest crystals. The learned potential PET-MAD, with D3, thins the strained film, relaxes each slab's far face, and searches the placings of a few stored endings. It moves a magnetic metal, and some other magnets, only as a whole, and those thin as a usual metal does. For up to three pairs of endings, DFT then relaxes up to 6 Å on each side of the interface, with the rest of the film rigid, and the same atoms of each slab alone. The values are those of the pair with the highest work of separation less the cost of its two cuts, which is the potential's less what the bare slabs gain in DFT. Band edges are the unstrained bulk crystals' in HSE06, plus spin–orbit shifts from r²SCAN in VASP where an element is as heavy as Cu (in a magnet, only with Se, Br, Te or I). They are lined up by the atoms' potentials in each slab's middle, and followed to the interface along any field there. Where a metal's carriers enter r²SCAN's own bands, they are read just behind the relaxed atoms. The crystals were relaxed once beforehand in VASP's r²SCAN+rVV10, and PET-MAD ranked their faces.", "check_against_measurements": {"summary": "The barriers were compared with published measurements on 249 pairs, whatever face was measured and with a pair's two barriers related by its measured gap, and were 0.45 eV off for electrons and 0.53 for holes (root mean square), with the largest misses on wide gaps. Their differences between two substrates under one metal beat predicting none, though for electrons only narrowly without the gaps of over 5 eV, but those between two metals on one substrate didn't: they were 0.44 eV off against 0.38, though 70% of those measured at 0.2 eV or more had the right sign. The works were compared with those of 62 pairs, mostly from liquid drops on ceramics or glass and then raised by 28% (the median by which the solid metals' calculated surface energies exceed their liquids' measured surface tensions), and were 0.76 J/m² too high on average, most of all on nitrides, SiC and diamond, and their differences were worse than predicting none (1.04 against 0.54 J/m²). The dipole is unchecked. Where two metals' barriers were calculated to differ by 0.65 eV or more, the measured difference was typically a third of that, so a ranking of metals is the calculation's, and may not hold in real contacts. The 25 electron barriers that were calculated at 0.6 eV or less, with 1.5 eV or more for holes, were 0.5 eV too low on average. About a fifth of the library was added after this comparison: most of its magnets, ordered alloys and semimetals, every crystal of over 24 atoms, and those with Pr, Nd or a noble gas. Eleven electron barriers with those metals, seven of them Cr's, were then 0.77 eV off, or 0.43 without Cr on BN, which was 2.2 eV too low. Three more were stopped unfinished.", "properties": {"electron barrier": {"bar": "missed, with an error in a change of substrate of 0.63 eV, against a bar of 0.40 and 1.31 for predicting no change", "least_change_taken_as_resolved": "0.65 eV"}, "hole barrier": {"bar": "missed, with an error in a change of substrate of 0.80 eV, against a bar of 0.40 and 1.71 for predicting no change", "least_change_taken_as_resolved": "0.8 eV"}}, "failed": {"a barrier's change between two metals on one substrate": "an error of 0.44 eV, against a bar of 0.40 and 0.38 for predicting no change", "work of separation": "an error in a change of 1.04 J/m², against a bar of 0.45 and 0.54 for predicting no change"}}, "known_limit": "Against measurements of liquid metals on crystals with a gap, this method's works of separation did worse than predicting no change. They are those of ideal, clean faces, and can be many times the measured ones, above all on diamond, SiC and nitrides.", "no_result": "The band edges of bulk GeSb₄Te₇ couldn't be calculated, so no DFT was run on the interface. The electrons did not reach self-consistency.", "run_times": ["structure search with the learned potential PET-MAD and D3 (96 atoms): 167 s on 16 vCPUs (AMD EPYC).", "r²SCAN+rVV10 potentials and edges of a bulk crystal in our DFT code (12 atoms): 17 s on 16 vCPUs (AMD EPYC).", "HSE06 band edges of a bulk crystal in our DFT code (12 atoms): 36 s on 16 vCPUs (AMD EPYC).", "a step, with no result: 393 s on 16 vCPUs (AMD EPYC)."]}